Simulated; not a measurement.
{"formula": "Hf2O(AsO4)2", "space_group": "C2/m", "property": "effective masses", "method": {"name": "r²SCAN without spin–orbit coupling or phonons, as the bare bands' conductivity masses, averaged over each edge's carriers at 300 K", "program": "The DFT code and BoltzTraP2 26.3.1", "known_error": "We have no test on bands as narrow as its holes', whose masses depend strongly on the functional, and whose real carriers often hop as small polarons, while in our tests the electrons' masses of 12 semiconductors were 8% off HSE06's."}, "notes": ["A carrier's mass is the harmonic mean over directions.", "The distance to the next band is the least at one k-point, among the states within 0.1 eV of the edge.", "Coordinates of k are in the reciprocal axes of the conventional cell.", "The remaining notes are on the crystal's structure and ground state.", "The gap in r²SCAN is typically 20 to 30% too narrow, by our tests."], "structure": {"cell": {"a": 13.953, "b": 6.828, "c": 10.357, "beta": 132.37}, "sites": [["Hf", "4i", 0.0448, 0, 0.3603], ["Hf", "4i", 0.1496, 0, 0.0937], ["As", "4i", 0.2513, 0, 0.8386], ["As", "4i", 0.3736, 0, 0.5437], ["O", "4i", 0.0421, 0, 0.1569], ["O", "4i", 0.1113, 0, 0.6242], ["O", "4i", 0.168, 0, 0.9058], ["O", "4i", 0.2446, 0, 0.5271], ["O", "4i", 0.3222, 0, 0.3429], ["O", "8j", 0.0363, 0.2998, 0.3498], ["O", "8j", 0.1588, 0.3012, 0.0952]], "relaxed_in": "r²SCAN", "starting_structure": "a guess, made by putting other elements into another crystal's structure, and relaxing or resizing it with learned potentials"}, "values": {"electron_mass_mₑ": 0.63, "electron_masses_by_direction_mₑ": {"along b": 0.46, "at 4° from the normal to the bc plane": 0.61, "at 4° from c": 1.0}, "electron_density_of_states_mass_mₑ": 0.63, "effective_density_of_conduction_states_at_300_K_per_cm3": 1.3e+19, "conduction_bottom_at": "Γ", "distance_to_the_next_conduction_band_eV": 0.64, "hole_mass_mₑ": 4.1, "hole_masses_by_direction_mₑ": {"along b": 1.9, "at 10° from c": 7.0, "at 10° from the normal to the bc plane": 17}, "hole_density_of_states_mass_mₑ": 6.4, "effective_density_of_valence_states_at_300_K_per_cm3": 4e+20, "valence_top_at": "near k = (0.67, 0, −0.5)", "distance_to_the_next_valence_band_eV": 0.0}, "ground_state": {"method": "r²SCAN", "program": "dft", "energy_above_hull_meV_per_atom": 0, "magnetic_order": "none"}, "run_times": {"this_property": ["r²SCAN single point with band energies, 5 runs (26 atoms, 36 k-points): from 13 s (bands at 46 k-points) to 44 s (bands at 320 k-points) on 16 vCPUs (AMD EPYC), summing to 2.9 min.", "r²SCAN single point with band energies (26 atoms, 36 k-points, bands at 1 k-point): 18 s on 4 vCPUs (AMD EPYC).", "BoltzTraP2, band interpolation and Boltzmann transport (26 atoms, 7 bands, 459 irreducible k-points): 6 s on 4 vCPUs (AMD EPYC).", "Together these used 47 vCPU-minutes."]}}